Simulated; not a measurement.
{"series": "Wet etching by water, helped by H₂SO₄, with 3 further water molecules: Si–OSi(OH)₃, with OH or F on the centre", "what_changes": "the number of F groups on the centre", "about": "These values are gathered from the members' own records, and the series may have further members that aren't given here. A pair of members is compared in the methods that have both. The methods disagree on it if two put it in opposite orders, each by more than any stated margin, and it's otherwise too close to tell if one is within that margin. Signs are counted likewise. A percentage is null where the mean size is within the margin. Agreement between methods doesn't show that they're right.", "quantities": [{"quantity": "the free-energy barrier at 25 °C, in kJ/mol, as the largest rise from the separate reactants, their complex or an intermediate", "methods_and_checks": ["Each cluster is a free molecule, whose name gives the bond that breaks after a dash, or as atoms 1 and 2 of its SMILES, and one step's rate isn't a film's etch rate. The functionals' values are def2-TZVPD single points by PySCF 2.15.1, in SMD water unless another continuum is named, on B3LYP-D4's structures, which a learned potential proposed, and with B3LYP-D4's vibrations. Any CCSD(T) is Psi4 1.11's DLPNO, with MP2's correction to the basis limit and ωB97M-V's solvation. The separate reactants are the cluster alone, and the etchant with its waters, each at 1 mol/L but for water, which is pure. Every method's barrier is along the path whose top is the lowest found by ωB97M-V, though it may start from a minimum beside that path, and every method's highest free energy is on that same path, which needn't be the lowest by the other methods. These calculations missed their check against measurements. ωB97M-V's barriers are 13 kJ/mol (17%) off on average for molecules in water, and order 49 of 53 clearly different pairs rightly, but its differences are about as far off as the measured ones are large. Against films' etch rates it's 27 kJ/mol (30%) off for Si, Ge and their compounds, and 44 (54%) too low for metals' oxides. It orders only 24 of 35 clear pairs of films rightly, and wrongly makes nitride faster than silica in dilute HF, and Ge slower than Si in H₂O₂.", "Water's own path also runs in such a bath, so a barrier above water's doesn't mean that this etchant slows the step.", "The etchant's parts start together, and the cost of bringing them together from a dilute bath is left out."], "members": [{"member": "Si(OH)₃–OSi(OH)₃", "note": "Associative. Its zero leaves out the coming together of HSO₄⁻ and H₃O⁺ from a dilute bath, whose free energy is +13 kJ/mol by ωB97M-V at 1 mol/L, from three waters round each.", "ωB97M-V": 70.8, "PBE0-D3(BJ)": 76.3, "r²SCAN-D4": 71.6, "LC-ωPBE-D3(BJ)": 74.4, "ωB97M-V in C-PCM": 64.9}, {"member": "Si(OH)₂F–OSi(OH)₃", "note": "Associative. Its zero leaves out the coming together of HSO₄⁻ and H₃O⁺ from a dilute bath, whose free energy is +13 kJ/mol by ωB97M-V at 1 mol/L, from three waters round each.", "ωB97M-V": 63.2, "PBE0-D3(BJ)": 59.5, "r²SCAN-D4": 54.9, "LC-ωPBE-D3(BJ)": 59.5, "ωB97M-V in C-PCM": 65.9}, {"member": "SiF₃–OSi(OH)₃", "note": "Associative. Its zero leaves out the coming together of HSO₄⁻ and H₃O⁺ from a dilute bath, whose free energy is +13 kJ/mol by ωB97M-V at 1 mol/L, from three waters round each. Its record lists a doubt.", "ωB97M-V": 46.3, "PBE0-D3(BJ)": 51.4, "r²SCAN-D4": 44.7, "LC-ωPBE-D3(BJ)": 47.1, "ωB97M-V in C-PCM": 64.0}], "agreement": {"margin": 4.0, "all methods": {"on_each_member's_sign": {"agree": 3, "disagree": 0}, "on_each_pair's_order": {"agree": 0, "disagree": 0, "too_close_to_tell": 3}}, "PBE0-D3(BJ) against ωB97M-V": {"on_each_member's_sign": {"agree": 3, "disagree": 0}, "on_each_pair's_order": {"agree": 3, "disagree": 0}, "mean_difference": 2.3, "mean_absolute_difference_as_percent_of_the_mean_size": 7.9, "mean_absolute_difference_in_changes_between_members_as_percent_of_their_mean_size": 37.6}, "r²SCAN-D4 against ωB97M-V": {"on_each_member's_sign": {"agree": 3, "disagree": 0}, "on_each_pair's_order": {"agree": 3, "disagree": 0}, "mean_difference": -3.03, "mean_absolute_difference_as_percent_of_the_mean_size": 5.9, "mean_absolute_difference_in_changes_between_members_as_percent_of_their_mean_size": 37.1}, "LC-ωPBE-D3(BJ) against ωB97M-V": {"on_each_member's_sign": {"agree": 3, "disagree": 0}, "on_each_pair's_order": {"agree": 3, "disagree": 0}, "mean_difference": 0.233, "mean_absolute_difference_as_percent_of_the_mean_size": 4.5, "mean_absolute_difference_in_changes_between_members_as_percent_of_their_mean_size": 29.8}, "ωB97M-V in C-PCM against ωB97M-V": {"on_each_member's_sign": {"agree": 3, "disagree": 0}, "on_each_pair's_order": {"agree": 0, "disagree": 0, "too_close_to_tell": 3}, "mean_difference": 4.83, "mean_absolute_difference_as_percent_of_the_mean_size": 14.6, "mean_absolute_difference_in_changes_between_members_as_percent_of_their_mean_size": 96.3}}}, {"quantity": "the path's highest free energy above the separate reactants at 25 °C, in kJ/mol", "methods_and_checks": ["Each cluster is a free molecule, whose name gives the bond that breaks after a dash, or as atoms 1 and 2 of its SMILES, and one step's rate isn't a film's etch rate. The functionals' values are def2-TZVPD single points by PySCF 2.15.1, in SMD water unless another continuum is named, on B3LYP-D4's structures, which a learned potential proposed, and with B3LYP-D4's vibrations. Any CCSD(T) is Psi4 1.11's DLPNO, with MP2's correction to the basis limit and ωB97M-V's solvation. The separate reactants are the cluster alone, and the etchant with its waters, each at 1 mol/L but for water, which is pure. Every method's barrier is along the path whose top is the lowest found by ωB97M-V, though it may start from a minimum beside that path, and every method's highest free energy is on that same path, which needn't be the lowest by the other methods. These calculations missed their check against measurements. ωB97M-V's barriers are 13 kJ/mol (17%) off on average for molecules in water, and order 49 of 53 clearly different pairs rightly, but its differences are about as far off as the measured ones are large. Against films' etch rates it's 27 kJ/mol (30%) off for Si, Ge and their compounds, and 44 (54%) too low for metals' oxides. It orders only 24 of 35 clear pairs of films rightly, and wrongly makes nitride faster than silica in dilute HF, and Ge slower than Si in H₂O₂.", "Water's own path also runs in such a bath, so a barrier above water's doesn't mean that this etchant slows the step.", "The etchant's parts start together, and the cost of bringing them together from a dilute bath is left out."], "members": [{"member": "Si(OH)₃–OSi(OH)₃", "ωB97M-V": 70.8, "PBE0-D3(BJ)": 73.2, "r²SCAN-D4": 68.2, "LC-ωPBE-D3(BJ)": 74.4, "ωB97M-V in C-PCM": 64.9}, {"member": "Si(OH)₂F–OSi(OH)₃", "ωB97M-V": 63.2, "PBE0-D3(BJ)": 56.7, "r²SCAN-D4": 52.3, "LC-ωPBE-D3(BJ)": 59.5, "ωB97M-V in C-PCM": 65.5}, {"member": "SiF₃–OSi(OH)₃", "ωB97M-V": 46.3, "PBE0-D3(BJ)": 51.4, "r²SCAN-D4": 44.7, "LC-ωPBE-D3(BJ)": 47.1, "ωB97M-V in C-PCM": 64.0}], "agreement": {"margin": 4.0, "all methods": {"on_each_member's_sign": {"agree": 3, "disagree": 0}, "on_each_pair's_order": {"agree": 0, "disagree": 0, "too_close_to_tell": 3}}, "PBE0-D3(BJ) against ωB97M-V": {"on_each_member's_sign": {"agree": 3, "disagree": 0}, "on_each_pair's_order": {"agree": 3, "disagree": 0}, "mean_difference": 0.333, "mean_absolute_difference_as_percent_of_the_mean_size": 7.8, "mean_absolute_difference_in_changes_between_members_as_percent_of_their_mean_size": 47.3}, "r²SCAN-D4 against ωB97M-V": {"on_each_member's_sign": {"agree": 3, "disagree": 0}, "on_each_pair's_order": {"agree": 3, "disagree": 0}, "mean_difference": -5.03, "mean_absolute_difference_as_percent_of_the_mean_size": 8.4, "mean_absolute_difference_in_changes_between_members_as_percent_of_their_mean_size": 38.0}, "LC-ωPBE-D3(BJ) against ωB97M-V": {"on_each_member's_sign": {"agree": 3, "disagree": 0}, "on_each_pair's_order": {"agree": 3, "disagree": 0}, "mean_difference": 0.233, "mean_absolute_difference_as_percent_of_the_mean_size": 4.5, "mean_absolute_difference_in_changes_between_members_as_percent_of_their_mean_size": 29.8}, "ωB97M-V in C-PCM against ωB97M-V": {"on_each_member's_sign": {"agree": 3, "disagree": 0}, "on_each_pair's_order": {"agree": 0, "disagree": 0, "too_close_to_tell": 3}, "mean_difference": 4.7, "mean_absolute_difference_as_percent_of_the_mean_size": 14.4, "mean_absolute_difference_in_changes_between_members_as_percent_of_their_mean_size": 96.3}}}]}